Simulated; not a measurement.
{"series": "Adsorption of compounds of Al on GaN(0001), with three F for every four top Ga atoms", "what_changes": "the ligands", "about": "These values are gathered from the members' own records, and the series may have further members that aren't given here. A pair of members is compared in the methods that have both. The methods disagree on it if two put it in opposite orders, each by more than any stated margin, and it's otherwise too close to tell if one is within that margin. Signs are counted likewise. A percentage is null where the mean size is within the margin. Agreement between methods doesn't show that they're right.", "quantities": [{"quantity": "adsorption energy, in eV", "methods_and_checks": ["Plane-wave PAW DFT, with one adsorbate in a periodic slab's cell. A learned potential proposed the poses, r²SCAN+rVV10 relaxed the best, and the other functionals took its lowest structure, which they relaxed again on metals and left as it was elsewhere, so another form may be lower in them. Each value is for the lowest structure found in which the adsorbate stays whole, counted from the clean slab and the free adsorbate, and is negative for binding. A member that reacted in every start, or in effect in its lowest structure, is missing. Reactions weren't searched for and no barrier was calculated, so a member with no remark on a lower product may be only metastable too. Members can also differ in their cell, as each one's coverage shows, and unlike surfaces in their slab's thickness and in how fully they're ended."], "members": [{"member": "AlCl3", "note": "1.0 per nm²; Al bonded to the surface's F at 1.72 Å, with 6 Ga–F bonds of the slab opened; counted from the monomer, though its vapour can be largely dimers; the search also met a lower product of a reaction, at -3.83 eV in r²SCAN+rVV10; its class is unchecked against measurements", "r²SCAN+rVV10": -3.06, "rev-vdW-DF2": -2.59, "RPBE-D3": -2.53, "HSE06-D3": -3.25, "ωB97M-V": -3.0}, {"member": "AlMe2Cl", "note": "1.0 per nm²; Al bonded to the surface's F at 1.74 Å, with 7 Ga–F bonds of the slab opened; counted from the monomer, though its vapour can be largely dimers; the search also met a lower product of a reaction, at -4.03 eV in r²SCAN+rVV10; its class is unchecked against measurements", "r²SCAN+rVV10": -3.27, "rev-vdW-DF2": -2.76, "RPBE-D3": -2.74, "HSE06-D3": -3.45, "ωB97M-V": -3.18}, {"member": "AlMe3", "note": "1.0 per nm²; Al bonded to the surface's F at 1.74 Å, with 7 Ga–F bonds of the slab opened; counted from the monomer, though its vapour can be largely dimers; the search also met a lower product of a reaction, at -4.74 eV in r²SCAN+rVV10; its class is unchecked against measurements", "r²SCAN+rVV10": -3.51, "rev-vdW-DF2": -2.96, "RPBE-D3": -2.94, "HSE06-D3": -3.67, "ωB97M-V": -3.4}], "agreement": {"margin": 0.05, "all methods": {"on_each_member's_sign": {"agree": 3, "disagree": 0}, "on_each_pair's_order": {"agree": 3, "disagree": 0}}, "rev-vdW-DF2 against r²SCAN+rVV10": {"on_each_member's_sign": {"agree": 3, "disagree": 0}, "on_each_pair's_order": {"agree": 3, "disagree": 0}, "mean_difference": 0.51, "mean_absolute_difference_as_percent_of_the_mean_size": 15.5, "mean_absolute_difference_in_changes_between_members_as_percent_of_their_mean_size": 17.8}, "RPBE-D3 against r²SCAN+rVV10": {"on_each_member's_sign": {"agree": 3, "disagree": 0}, "on_each_pair's_order": {"agree": 3, "disagree": 0}, "mean_difference": 0.543, "mean_absolute_difference_as_percent_of_the_mean_size": 16.6, "mean_absolute_difference_in_changes_between_members_as_percent_of_their_mean_size": 8.9}, "HSE06-D3 against r²SCAN+rVV10": {"on_each_member's_sign": {"agree": 3, "disagree": 0}, "on_each_pair's_order": {"agree": 3, "disagree": 0}, "mean_difference": -0.177, "mean_absolute_difference_as_percent_of_the_mean_size": 5.4, "mean_absolute_difference_in_changes_between_members_as_percent_of_their_mean_size": 6.7}, "ωB97M-V against r²SCAN+rVV10": {"on_each_member's_sign": {"agree": 3, "disagree": 0}, "on_each_pair's_order": {"agree": 3, "disagree": 0}, "mean_difference": 0.0867, "mean_absolute_difference_as_percent_of_the_mean_size": 2.6, "mean_absolute_difference_in_changes_between_members_as_percent_of_their_mean_size": 11.1}}}]}